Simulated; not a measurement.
{"material": "Pbca HfO₂(010) on R-3m CaCN₂(01-12)", "family": "junctions of semiconductors and insulators", "design": {"substrate": "CaCN2", "film": "HfO2 Pbca", "fit": 1}, "method": "One abrupt interface between two stoichiometric slabs in vacuum, at 0 K, with the film strained to the substrate. Indices are on the axes of each space group's standard setting. Each crystal was relaxed beforehand in r²SCAN+rVV10 in VASP. The learned potential PET-MAD ranked its faces and endings, and with D3 chose the arrangement, and but for magnetic metals and some other magnets set the film's thinning and inner displacements and each slab's far face, which DFT holds as they are. r²SCAN+rVV10 in our DFT code (PAW, 480 eV, dipole correction) relaxed up to 6 Å on each side of the interface, and the same atoms of each slab alone, for up to three pairs of endings. The values are those of the pair with the highest work of separation less the cost of its two cuts, which is the potential's less what the bare slabs gain in DFT. Band edges are those of the unstrained bulk crystals in HSE06, plus any spin–orbit shift from r²SCAN in VASP, lined up by the atoms' potentials in each slab's middle, and followed to the interface along any field there.", "check_against_measurements": {"summary": "The valence offsets were compared with published measurements on 103 pairs, whatever face was measured, and the conduction offsets on 40, many of them derived from measured gaps. They were 0.91 and 0.93 eV off (root mean square). Half of the valence offsets were within 0.38 eV, but 19 missed by over 1 eV, and the worst by 3.9 eV. Sorted afterwards, those with a face that is said to be made neutral by a partly filled plane, or with a warning of a field, did no better than predicting no change, and those with a gap of over 6 eV were about 1.2 eV off. The work and the dipole are unchecked. About a fifth of the library was added after this comparison: most of its magnets, ordered alloys and semimetals, every crystal of over 24 atoms, and those with Pr, Nd or a noble gas.", "properties": {"valence offset": {"bar": "missed, with a mean error in a change of 0.92 eV, against a bar of 0.35 and 1.76 for predicting no change", "least_change_taken_as_resolved": "0.95 eV"}, "conduction offset": {"bar": "missed, with a mean error in a change of 0.70 eV, against a bar of 0.35 and 1.42 for predicting no change", "least_change_taken_as_resolved": "0.95 eV"}}}, "known_limit": "Our DFT code often warns that a k-mesh, which is shifted off Γ, lacks the crystal's symmetry. For 107 bulk crystals with that warning, the HSE06 gaps were within 0.1 eV of VASP's. Its effect on the slabs is untested.", "warnings": ["Nothing tests how far the two crystals would react in time, or whether this interface could be grown. Other faces, endings or oxygen contents can give very different values."], "caution": "Some of these results are doubtful; see the notes after them.", "substrate": {"formula": "CaCN2", "space_group": "R-3m", "lattice_lengths_A": [3.667, 3.667, 14.834], "face": "(01-12)", "cells_in_the_ending": 1, "outer_planes_before_relaxing": "N, CaC at 0.5 Å, N at 1.0 Å, N at 2.9 Å", "on_the_relaxed_bare_face": "each element's outermost atom lies at a depth of 0.0 Å for N, 0.4 Å for C and 0.4 Å for Ca", "hse06_gap_eV": 4.85, "r2scan_rvv10_gap_without_spin_orbit_coupling_eV": 3.92, "spin_orbit_coupling_included": false, "bare_ionisation_energy_eV": 5.4, "bare_electron_affinity_eV": 0.55}, "film": {"formula": "HfO2", "space_group": "Pbca", "lattice_lengths_A": [5.037, 9.968, 5.214], "face": "(010)", "cells_in_the_ending": 1, "outer_planes_before_relaxing": "O₂, Hf₂ at 0.9 Å, O₂ at 1.8 Å, O₂ at 2.3 Å", "on_the_relaxed_bare_face": "each element's outermost atom lies at a depth of 0.0 Å for O and 1.0 Å for Hf", "note": "The lattice lengths are the unstrained crystal's, and the bare levels the strained film's.", "hse06_gap_eV": 6.01, "r2scan_rvv10_gap_without_spin_orbit_coupling_eV": 4.88, "spin_orbit_coupling_included": true, "bare_ionisation_energy_eV": 8.78, "bare_electron_affinity_eV": 2.77}, "fit": "3 cells of HfO₂(010) on 4 of CaCN₂(01-12), with [10-1] along [2-1-10], in 78.9 Å² and 256 atoms; the film is strained by +2.1% and −2.0% in the plane and +0.1% along its normal", "values": {"valence_offset_eV": -1.32, "conduction_offset_eV": -0.16, "work_of_separation_J_per_m2": 1.3, "shortest_distance_across_A": 2.17, "interface_dipole_eV": 2.06, "alignment": "staggered (type II), with the lower conduction edge in HfO₂ and the higher valence edge in CaCN₂"}, "standard_errors": {}, "definitions": {"valence_offset_eV": "The film's valence edge less the substrate's.", "conduction_offset_eV": "The film's conduction edge less the substrate's.", "work_of_separation_J_per_m2": "The energy to part the interface into two relaxed slabs, with the film still strained.", "shortest_distance_across_A": "The shortest distance between an atom of the substrate and one of the film.", "interface_dipole_eV": "How far joining raises the film's levels against the substrate's, from where a common vacuum level puts them."}, "search": ["the learned potential PET-MAD, with D3's dispersion, relaxed 32 placings, and has a work of separation of 1.31 J/m² for this one", "CaCN₂ ends, before relaxing and in one cell of its face, in N, CaC at 0.5 Å, N at 1.0 Å, N at 2.9 Å", "HfO₂ ends, before relaxing and in one cell of its face, in O₂, Hf₂ at 0.9 Å, O₂ at 1.8 Å, O₂ at 2.3 Å"], "other_endings": [], "bonding": "shortest distance across 2.17 Å (O–Ca, the film's atom first); contacts within 1.17 times their covalent radii and 0.7 Å of both atoms' shortest: O–Ca 6.3 per nm² at 2.17–2.71 Å, Hf–N 5.1 per nm² at 2.24–2.56 Å, Hf–C 1.3 per nm² at 2.86 Å", "structure": {"cell_A": [[-7.334, 0.0, 0.0], [-3.667, -10.758, 0.0], [0.0, 0.0, 53.76]], "symbols": "N Ca C N N Ca C N N Ca C N N Ca C N N Ca C N N Ca C N N Ca C N N Ca C N N Ca C N N Ca C N N Ca C N N Ca C N N Ca C N N Ca C N N Ca C N N Ca C N N Ca C N N Ca C N N Ca C N N Ca C N N Ca C N N Ca C N N Ca C N N Ca C N N Ca C N N Ca C N N Ca C N N Ca C N O O Hf Hf O O O O Hf Hf O O O O Hf Hf O O O O Hf Hf O O O O Hf Hf O O O O Hf Hf O O O O Hf Hf O O O O Hf Hf O O O O Hf Hf O O O O Hf Hf O O O O Hf Hf O O O O Hf Hf O O O O Hf Hf O O O O Hf Hf O O O O Hf Hf O O O O Hf Hf O O O O Hf Hf O O O O Hf Hf O O O O Hf Hf O O O O Hf Hf O O O O Hf Hf O O O O Hf Hf O O O O Hf Hf O O O O Hf Hf O O", "substrate_atoms": 112, "positions_from_the_learned_potential_A": [[-5.5, -3.7, 7.28], [-7.33, -2.23, 7.72], [-5.5, -4.86, 7.64], [-5.5, -0.65, 8.03], [-7.33, -2.41, 10.12], [-5.5, -0.86, 10.54], [-7.33, -3.55, 10.58], [-3.67, -4.68, 11.04], [-5.5, -1.18, 13.0], [-7.33, -5.0, 13.48], [-5.5, -2.31, 13.48], [-5.5, -3.44, 13.97], [-7.33, -5.31, 15.92], [-5.5, -3.75, 16.4], [-7.33, -1.06, 16.4], [-3.67, -2.19, 16.89], [-5.5, -4.06, 18.84], [-7.33, -2.5, 19.32], [-5.5, -5.19, 19.32], [-5.5, -0.94, 19.8], [-7.27, -2.75, 21.73], [-5.46, -1.23, 22.33], [-7.29, -3.89, 22.18], [-3.73, -5.06, 22.66], [-5.34, -1.52, 24.89], [-7.45, -4.83, 25.06], [-5.41, -2.6, 25.46], [-5.49, -3.72, 26.0], [-1.83, -3.7, 7.28], [-3.66, -2.23, 7.72], [-1.83, -4.86, 7.64], [-1.83, -0.65, 8.03], [-3.67, -2.41, 10.12], [-1.83, -0.86, 10.54], [-3.67, -3.55, 10.58], [-7.33, -4.68, 11.04], [-1.83, -1.18, 13.0], [-3.67, -5.0, 13.48], [-1.83, -2.31, 13.48], [-1.83, -3.44, 13.97], [-3.67, -5.31, 15.92], [-1.83, -3.75, 16.4], [-3.67, -1.06, 16.4], [-7.33, -2.19, 16.89], [-1.83, -4.06, 18.84], [-3.67, -2.5, 19.32], [-1.83, -5.19, 19.32], [-1.83, -0.94, 19.8], [-3.69, -2.79, 21.74], [-1.82, -1.36, 22.27], [-3.71, -3.93, 22.2], [-7.32, -5.02, 22.65], [-1.98, -1.1, 26.01], [-3.76, -5.21, 25.13], [-1.89, -2.09, 25.25], [-1.78, -3.0, 24.46], [-5.5, -9.08, 7.28], [-7.33, -7.61, 7.72], [-5.5, -10.24, 7.64], [-5.5, -6.03, 8.03], [-7.33, -7.79, 10.12], [-5.5, -6.23, 10.54], [-7.33, -8.93, 10.58], [-3.67, -10.06, 11.04], [-5.5, -6.56, 13.0], [-7.33, -10.38, 13.48], [-5.5, -7.69, 13.48], [-5.5, -8.82, 13.97], [-7.33, -10.69, 15.92], [-5.5, -9.13, 16.4], [-7.33, -6.44, 16.4], [-3.67, -7.57, 16.89], [-5.5, -9.44, 18.84], [-7.33, -7.88, 19.32], [-5.5, -10.57, 19.32], [-5.5, -6.32, 19.8], [-7.37, -8.22, 21.77], [-5.53, -6.62, 22.18], [-7.3, -9.32, 22.3], [-3.69, -10.46, 22.86], [-5.67, -6.83, 24.52], [-7.31, -10.29, 25.31], [-5.49, -7.83, 25.17], [-5.3, -8.86, 25.84], [-9.17, -9.08, 7.28], [-3.66, -7.61, 7.72], [-9.16, -10.24, 7.64], [-9.16, -6.03, 8.03], [-3.67, -7.79, 10.12], [-9.17, -6.23, 10.54], [-3.67, -8.93, 10.58], [-7.33, -10.06, 11.04], [-9.17, -6.56, 13.0], [-3.67, -10.38, 13.48], [-9.17, -7.69, 13.48], [-9.17, -8.82, 13.97], [-3.67, -10.69, 15.92], [-9.17, -9.13, 16.4], [-3.67, -6.44, 16.4], [-7.33, -7.57, 16.89], [-9.17, -9.44, 18.84], [-3.67, -7.88, 19.32], [-9.17, -10.57, 19.32], [-9.17, -6.32, 19.8], [-3.66, -8.24, 21.81], [-9.17, -6.58, 22.23], [-3.68, -9.35, 22.33], [-7.25, -10.43, 22.86], [-9.14, -6.52, 24.7], [-3.57, -10.45, 25.31], [-9.25, -7.56, 25.31], [-9.36, -8.62, 25.94], [-5.14, -9.51, 46.45], [-10.02, -8.35, 46.48], [-3.47, -9.83, 45.44], [-2.98, -6.7, 45.43], [-8.69, -10.17, 44.63], [-6.99, -8.24, 44.63], [-3.31, -8.35, 44.01], [-5.14, -10.16, 44.01], [-8.62, -8.5, 43.17], [-5.28, -1.01, 43.18], [-6.94, -9.2, 42.23], [-9.68, -10.11, 42.22], [-4.21, -8.33, 41.43], [-8.79, -7.44, 41.42], [-3.43, -10.03, 40.47], [-3.17, -6.69, 40.47], [-6.91, -1.2, 39.55], [-8.82, -10.08, 39.56], [-8.83, -6.5, 39.1], [-3.25, -8.39, 39.09], [-8.63, -8.43, 38.17], [-5.23, -1.02, 38.17], [-7.87, -10.13, 37.22], [-6.95, -0.27, 37.23], [-5.11, -9.23, 36.42], [-9.7, -8.34, 36.43], [-10.73, -9.98, 35.49], [-3.14, -6.64, 35.48], [-8.75, -10.18, 34.57], [-6.99, -8.3, 34.56], [-3.32, -8.29, 34.1], [-5.08, -10.16, 34.11], [-8.67, -8.48, 33.18], [-5.27, -1.06, 33.18], [-6.95, -9.21, 32.21], [-9.74, -10.13, 32.24], [-4.21, -8.32, 31.42], [-8.8, -7.43, 31.44], [-3.48, -9.98, 30.45], [-3.18, -6.72, 30.47], [-6.95, -1.21, 29.65], [-8.84, -10.09, 29.68], [-8.86, -6.48, 29.12], [-3.24, -8.37, 28.98], [-8.61, -8.46, 28.11], [-5.22, -0.91, 28.4], [-7.87, -10.22, 27.41], [-6.82, -0.55, 27.27], [-5.14, -2.34, 46.45], [-2.69, -1.18, 46.48], [-3.47, -2.66, 45.44], [-6.65, -10.29, 45.43], [-1.36, -3.0, 44.63], [-6.99, -1.07, 44.63], [-3.31, -1.18, 44.01], [-5.14, -2.99, 44.01], [-1.29, -1.33, 43.17], [-1.61, -4.6, 43.18], [-6.94, -2.03, 42.23], [-2.35, -2.94, 42.22], [-4.21, -1.16, 41.43], [-1.45, -0.27, 41.42], [-3.43, -2.85, 40.47], [-6.84, -10.28, 40.47], [-3.24, -4.78, 39.55], [-1.48, -2.91, 39.56], [-5.16, -10.09, 39.1], [-3.25, -1.21, 39.09], [-1.3, -1.26, 38.17], [-8.89, -4.6, 38.17], [-7.87, -2.96, 37.22], [-3.28, -3.85, 37.23], [-5.11, -2.06, 36.42], [-2.36, -1.16, 36.43], [-3.39, -2.81, 35.49], [-6.8, -10.23, 35.48], [-1.42, -3.01, 34.57], [-6.99, -1.13, 34.56], [-3.32, -1.11, 34.1], [-5.08, -2.99, 34.11], [-1.34, -1.31, 33.18], [-1.6, -4.65, 33.18], [-6.97, -2.08, 32.26], [-2.37, -2.94, 32.26], [-4.2, -1.13, 31.43], [-1.45, -0.23, 31.42], [-3.43, -2.81, 30.54], [-6.77, -10.26, 30.44], [-3.33, -4.75, 29.63], [-1.47, -2.94, 29.67], [-5.15, -10.06, 28.97], [-3.16, -1.25, 29.1], [-1.17, -1.38, 28.08], [-1.55, -4.52, 28.4], [-7.99, -3.15, 27.27], [-3.06, -4.36, 27.14], [-8.8, -5.93, 46.45], [-6.35, -4.76, 46.48], [-7.13, -6.24, 45.44], [-6.65, -3.12, 45.43], [-5.02, -6.58, 44.63], [-3.32, -4.66, 44.63], [-6.98, -4.76, 44.01], [-8.8, -6.58, 44.01], [-4.96, -4.92, 43.17], [-5.28, -8.18, 43.18], [-3.27, -5.62, 42.23], [-6.01, -6.52, 42.22], [-7.88, -4.74, 41.43], [-5.12, -3.86, 41.42], [-7.1, -6.44, 40.47], [-6.84, -3.1, 40.47], [-6.91, -8.37, 39.55], [-5.15, -6.49, 39.56], [-5.16, -2.92, 39.1], [-6.92, -4.8, 39.09], [-4.97, -4.85, 38.17], [-5.23, -8.19, 38.17], [-4.2, -6.54, 37.22], [-6.95, -7.44, 37.23], [-8.78, -5.65, 36.42], [-6.03, -4.75, 36.43], [-7.06, -6.4, 35.49], [-6.8, -3.06, 35.48], [-5.08, -6.59, 34.57], [-3.33, -4.71, 34.56], [-6.99, -4.7, 34.1], [-8.74, -6.58, 34.11], [-5.01, -4.89, 33.18], [-5.27, -8.23, 33.18], [-3.29, -5.64, 32.23], [-6.02, -6.53, 32.21], [-7.86, -4.76, 31.43], [-5.11, -3.81, 31.46], [-7.08, -6.46, 30.46], [-6.8, -3.12, 30.51], [-6.95, -8.38, 29.55], [-5.13, -6.55, 29.53], [-5.12, -2.88, 29.06], [-6.84, -4.81, 29.1], [-4.83, -4.84, 28.15], [-5.38, -8.07, 28.01], [-4.55, -6.46, 27.06], [-7.14, -7.37, 27.29]], "relaxed_positions_A": [[-5.5, -3.7, 7.28], [-7.33, -2.23, 7.72], [-5.5, -4.86, 7.64], [-5.5, -0.65, 8.03], [-7.33, -2.41, 10.12], [-5.5, -0.86, 10.54], [-7.33, -3.55, 10.58], [-3.67, -4.68, 11.04], [-5.5, -1.18, 13.0], [-7.33, -5.0, 13.48], [-5.5, -2.31, 13.48], [-5.5, -3.44, 13.97], [-7.33, -5.31, 15.92], [-5.5, -3.75, 16.4], [-7.33, -1.06, 16.4], [-3.67, -2.19, 16.89], [-5.5, -4.06, 18.84], [-7.33, -2.5, 19.32], [-5.5, -5.19, 19.32], [-5.5, -0.94, 19.8], [-7.25, -2.74, 21.71], [-5.45, -1.21, 22.3], [-7.28, -3.88, 22.15], [-3.73, -5.06, 22.63], [-5.34, -1.5, 24.82], [-7.48, -4.73, 25.05], [-5.4, -2.58, 25.4], [-5.48, -3.69, 25.94], [-1.83, -3.7, 7.28], [-3.66, -2.23, 7.72], [-1.83, -4.86, 7.64], [-1.83, -0.65, 8.03], [-3.67, -2.41, 10.12], [-1.83, -0.86, 10.54], [-3.67, -3.55, 10.58], [-7.33, -4.68, 11.04], [-1.83, -1.18, 13.0], [-3.67, -5.0, 13.48], [-1.83, -2.31, 13.48], [-1.83, -3.44, 13.97], [-3.67, -5.31, 15.92], [-1.83, -3.75, 16.4], [-3.67, -1.06, 16.4], [-7.33, -2.19, 16.89], [-1.83, -4.06, 18.84], [-3.67, -2.5, 19.32], [-1.83, -5.19, 19.32], [-1.83, -0.94, 19.8], [-3.69, -2.78, 21.72], [-1.82, -1.36, 22.27], [-3.71, -3.92, 22.18], [-7.31, -5.01, 22.62], [-2.0, -1.09, 25.97], [-3.79, -5.22, 25.12], [-1.9, -2.06, 25.19], [-1.78, -2.95, 24.38], [-5.5, -9.08, 7.28], [-7.33, -7.61, 7.72], [-5.5, -10.24, 7.64], [-5.5, -6.03, 8.03], [-7.33, -7.79, 10.12], [-5.5, -6.23, 10.54], [-7.33, -8.93, 10.58], [-3.67, -10.06, 11.04], [-5.5, -6.56, 13.0], [-7.33, -10.38, 13.48], [-5.5, -7.69, 13.48], [-5.5, -8.82, 13.97], [-7.33, -10.69, 15.92], [-5.5, -9.13, 16.4], [-7.33, -6.44, 16.4], [-3.67, -7.57, 16.89], [-5.5, -9.44, 18.84], [-7.33, -7.88, 19.32], [-5.5, -10.57, 19.32], [-5.5, -6.32, 19.8], [-7.38, -8.2, 21.76], [-5.53, -6.61, 22.18], [-7.3, -9.31, 22.27], [-3.69, -10.46, 22.82], [-5.65, -6.82, 24.49], [-7.32, -10.26, 25.26], [-5.48, -7.84, 25.12], [-5.31, -8.87, 25.8], [-9.17, -9.08, 7.28], [-3.66, -7.61, 7.72], [-9.16, -10.24, 7.64], [-9.16, -6.03, 8.03], [-3.67, -7.79, 10.12], [-9.17, -6.23, 10.54], [-3.67, -8.93, 10.58], [-7.33, -10.06, 11.04], [-9.17, -6.56, 13.0], [-3.67, -10.38, 13.48], [-9.17, -7.69, 13.48], [-9.17, -8.82, 13.97], [-3.67, -10.69, 15.92], [-9.17, -9.13, 16.4], [-3.67, -6.44, 16.4], [-7.33, -7.57, 16.89], [-9.17, -9.44, 18.84], [-3.67, -7.88, 19.32], [-9.17, -10.57, 19.32], [-9.17, -6.32, 19.8], [-3.66, -8.22, 21.8], [-9.17, -6.56, 22.23], [-3.68, -9.34, 22.31], [-7.24, -10.43, 22.8], [-9.12, -6.49, 24.7], [-3.58, -10.46, 25.26], [-9.25, -7.55, 25.28], [-9.37, -8.62, 25.87], [-5.14, -9.53, 46.39], [-10.02, -8.36, 46.43], [-3.47, -9.84, 45.38], [-2.98, -6.72, 45.38], [-8.7, -10.18, 44.57], [-7.0, -8.26, 44.58], [-3.32, -8.36, 43.96], [-5.14, -10.18, 43.96], [-8.63, -8.52, 43.12], [-5.29, -1.03, 43.12], [-6.95, -9.22, 42.17], [-9.69, -10.12, 42.16], [-4.22, -8.34, 41.37], [-8.79, -7.46, 41.36], [-3.44, -10.04, 40.42], [-3.18, -6.7, 40.42], [-6.91, -1.21, 39.49], [-8.82, -10.09, 39.5], [-8.83, -6.52, 39.04], [-3.25, -8.4, 39.03], [-8.64, -8.45, 38.11], [-5.23, -1.03, 38.11], [-7.87, -10.14, 37.16], [-6.95, -0.28, 37.17], [-5.12, -9.25, 36.37], [-9.7, -8.35, 36.37], [-10.73, -10.0, 35.43], [-3.14, -6.66, 35.43], [-8.76, -10.19, 34.51], [-7.0, -8.31, 34.5], [-3.33, -8.3, 34.04], [-5.08, -10.18, 34.05], [-8.68, -8.49, 33.12], [-5.27, -1.08, 33.12], [-6.96, -9.23, 32.16], [-9.75, -10.15, 32.19], [-4.22, -8.34, 31.37], [-8.81, -7.46, 31.38], [-3.48, -10.0, 30.4], [-3.19, -6.73, 30.43], [-6.95, -1.22, 29.6], [-8.85, -10.11, 29.62], [-8.88, -6.5, 29.07], [-3.25, -8.39, 28.93], [-8.62, -8.47, 28.06], [-5.23, -0.93, 28.33], [-7.88, -10.24, 27.36], [-6.84, -0.54, 27.22], [-5.14, -2.35, 46.39], [-2.69, -1.19, 46.43], [-3.47, -2.67, 45.38], [-6.65, -10.3, 45.38], [-1.36, -3.01, 44.57], [-7.0, -1.08, 44.58], [-3.32, -1.19, 43.96], [-5.14, -3.0, 43.96], [-1.3, -1.34, 43.12], [-1.62, -4.61, 43.12], [-6.95, -2.05, 42.17], [-2.35, -2.95, 42.16], [-4.22, -1.17, 41.37], [-1.46, -0.28, 41.36], [-3.44, -2.87, 40.42], [-6.85, -10.29, 40.42], [-3.25, -4.8, 39.49], [-1.49, -2.92, 39.5], [-5.17, -10.1, 39.04], [-3.25, -1.23, 39.03], [-1.31, -1.28, 38.11], [-8.9, -4.62, 38.11], [-7.87, -2.97, 37.16], [-3.29, -3.87, 37.17], [-5.12, -2.07, 36.37], [-2.37, -1.18, 36.37], [-3.4, -2.82, 35.43], [-6.81, -10.24, 35.43], [-1.42, -3.02, 34.51], [-7.0, -1.14, 34.5], [-3.33, -1.13, 34.04], [-5.08, -3.01, 34.05], [-1.35, -1.32, 33.12], [-1.61, -4.66, 33.12], [-6.98, -2.11, 32.21], [-2.39, -2.96, 32.21], [-4.21, -1.15, 31.37], [-1.46, -0.26, 31.37], [-3.43, -2.82, 30.48], [-6.78, -10.28, 30.38], [-3.33, -4.76, 29.59], [-1.48, -2.94, 29.62], [-5.16, -10.08, 28.92], [-3.18, -1.27, 29.04], [-1.19, -1.4, 28.04], [-1.56, -4.55, 28.36], [-8.0, -3.17, 27.21], [-3.07, -4.37, 27.11], [-8.81, -5.94, 46.39], [-6.36, -4.78, 46.43], [-7.14, -6.26, 45.38], [-6.65, -3.13, 45.38], [-5.03, -6.6, 44.57], [-3.33, -4.67, 44.58], [-6.99, -4.78, 43.96], [-8.81, -6.59, 43.96], [-4.96, -4.93, 43.12], [-5.29, -8.2, 43.12], [-3.28, -5.63, 42.17], [-6.02, -6.54, 42.16], [-7.88, -4.75, 41.37], [-5.13, -3.87, 41.36], [-7.1, -6.45, 40.42], [-6.85, -3.12, 40.42], [-6.91, -8.38, 39.49], [-5.16, -6.51, 39.5], [-5.17, -2.93, 39.04], [-6.92, -4.81, 39.03], [-4.97, -4.86, 38.11], [-5.23, -8.2, 38.11], [-4.21, -6.56, 37.16], [-6.95, -7.45, 37.17], [-8.78, -5.66, 36.37], [-6.04, -4.76, 36.37], [-7.07, -6.41, 35.43], [-6.81, -3.07, 35.43], [-5.09, -6.61, 34.51], [-3.33, -4.73, 34.5], [-6.99, -4.71, 34.04], [-8.75, -6.59, 34.05], [-5.01, -4.91, 33.12], [-5.27, -8.25, 33.12], [-3.3, -5.67, 32.18], [-6.04, -6.55, 32.16], [-7.88, -4.77, 31.37], [-5.12, -3.83, 31.4], [-7.09, -6.48, 30.42], [-6.8, -3.13, 30.46], [-6.96, -8.4, 29.5], [-5.14, -6.56, 29.49], [-5.13, -2.89, 29.02], [-6.85, -4.83, 29.05], [-4.84, -4.86, 28.13], [-5.39, -8.08, 27.97], [-4.55, -6.47, 27.03], [-7.15, -7.37, 27.26]], "largest_force_eV_per_A": 0.062}, "notes_on_the_results": {"warnings": ["The joined cell has rearranged, moving an atom of N in CaCN₂ by 1.5 Å, and another search could end elsewhere."]}, "run_times": ["structure search with the learned potential PET-MAD and D3 (256 atoms): 993 s on 16 vCPUs (AMD EPYC).", "r²SCAN+rVV10 potentials and edges of a bulk crystal in our DFT code, 2 runs (4 to 24 atoms): 5 to 12 s each on 16 vCPUs (AMD EPYC, Intel Xeon).", "HSE06 band edges of a bulk crystal in our DFT code (4 atoms): 8 s on 16 vCPUs (Intel Xeon).", "HSE06 band edges of a bulk crystal in our DFT code (24 atoms): 25 s on 60 vCPUs (AMD EPYC).", "r²SCAN+rVV10 relaxation of a slab in our DFT code, 3 runs (112 to 256 atoms): 55 to 994 s each on 16 vCPUs (AMD EPYC).", "r²SCAN+rVV10 single point of a slab in our DFT code, 3 runs (112 to 256 atoms): 48 to 491 s each on 16 vCPUs (AMD EPYC)."]}